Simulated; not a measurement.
{"material": "R3m MoS₂(0001) on P4₂/mnm SnO₂(101)", "family": "junctions of semiconductors and insulators", "design": {"substrate": "SnO2", "film": "MoS2 R3m", "fit": 1}, "method": "One abrupt interface between two stoichiometric slabs in vacuum, at 0 K, with the film strained to the substrate. Indices are on the axes of each space group's standard setting. Each crystal was relaxed beforehand in r²SCAN+rVV10 in VASP. The learned potential PET-MAD ranked its faces and endings, and with D3 chose the arrangement, and but for magnetic metals and some other magnets set the film's thinning and inner displacements and each slab's far face, which DFT holds as they are. r²SCAN+rVV10 in our DFT code (PAW, 480 eV, dipole correction) relaxed up to 6 Å on each side of the interface, and the same atoms of each slab alone, for up to three pairs of endings. The values are those of the pair with the highest work of separation less the cost of its two cuts, which is the potential's less what the bare slabs gain in DFT. Band edges are those of the unstrained bulk crystals in HSE06, plus any spin–orbit shift from r²SCAN in VASP, lined up by the atoms' potentials in each slab's middle, and followed to the interface along any field there.", "check_against_measurements": {"summary": "The valence offsets were compared with published measurements on 103 pairs, whatever face was measured, and the conduction offsets on 40, many of them derived from measured gaps. They were 0.91 and 0.93 eV off (root mean square). Half of the valence offsets were within 0.38 eV, but 19 missed by over 1 eV, and the worst by 3.9 eV. Sorted afterwards, those with a face that is said to be made neutral by a partly filled plane, or with a warning of a field, did no better than predicting no change, and those with a gap of over 6 eV were about 1.2 eV off. The work and the dipole are unchecked. About a fifth of the library was added after this comparison: most of its magnets, ordered alloys and semimetals, every crystal of over 24 atoms, and those with Pr, Nd or a noble gas.", "properties": {"valence offset": {"bar": "missed, with a mean error in a change of 0.92 eV, against a bar of 0.35 and 1.76 for predicting no change", "least_change_taken_as_resolved": "0.95 eV"}, "conduction offset": {"bar": "missed, with a mean error in a change of 0.70 eV, against a bar of 0.35 and 1.42 for predicting no change", "least_change_taken_as_resolved": "0.95 eV"}}}, "known_limit": "Our DFT code often warns that a k-mesh, which is shifted off Γ, lacks the crystal's symmetry. For 107 bulk crystals with that warning, the HSE06 gaps were within 0.1 eV of VASP's. Its effect on the slabs is untested.", "warnings": ["Nothing tests how far the two crystals would react in time, or whether this interface could be grown. Other faces, endings or oxygen contents can give very different values."], "substrate": {"formula": "SnO2", "space_group": "P4_2/mnm", "lattice_lengths_A": [4.752, 4.752, 3.205], "face": "(101)", "cells_in_the_ending": 1, "outer_planes_before_relaxing": "O₂, Sn₂ at 0.8 Å, O₂ at 1.6 Å, O₂ at 2.7 Å", "on_the_relaxed_bare_face": "each element's outermost atom lies at a depth of 0.0 Å for O and 0.9 Å for Sn", "hse06_gap_eV": 2.85, "r2scan_rvv10_gap_without_spin_orbit_coupling_eV": 1.75, "spin_orbit_coupling_included": true, "bare_ionisation_energy_eV": 8.71, "bare_electron_affinity_eV": 5.85}, "film": {"formula": "MoS2", "space_group": "R3m", "lattice_lengths_A": [3.178, 3.178, 18.608], "face": "(0001)", "cells_in_the_ending": 1, "outer_planes_before_relaxing": "S, Mo at 1.6 Å", "on_the_relaxed_bare_face": "each element's outermost atom lies at a depth of 0.0 Å for S and 1.5 Å for Mo", "note": "The lattice lengths are the unstrained crystal's, and the bare levels the strained film's.", "hse06_gap_eV": 1.41, "r2scan_rvv10_gap_without_spin_orbit_coupling_eV": 1.02, "spin_orbit_coupling_included": true, "bare_ionisation_energy_eV": 5.82, "bare_electron_affinity_eV": 4.41}, "fit": "6 cells of MoS₂(0001) on 2 of SnO₂(101), with [10-10] along [10-1], in 54.5 Å² and 156 atoms; the film is strained by +4.1% and −0.3% in the plane and −0.6% along its normal", "values": {"valence_offset_eV": 2.32, "conduction_offset_eV": 0.88, "work_of_separation_J_per_m2": 0.45, "shortest_distance_across_A": 2.86, "interface_dipole_eV": -0.56, "alignment": "staggered (type II), with the lower conduction edge in SnO₂ and the higher valence edge in MoS₂"}, "standard_errors": {}, "definitions": {"valence_offset_eV": "The film's valence edge less the substrate's.", "conduction_offset_eV": "The film's conduction edge less the substrate's.", "work_of_separation_J_per_m2": "The energy to part the interface into two relaxed slabs, with the film still strained.", "shortest_distance_across_A": "The shortest distance between an atom of the substrate and one of the film.", "interface_dipole_eV": "How far joining raises the film's levels against the substrate's, from where a common vacuum level puts them."}, "search": ["the learned potential PET-MAD, with D3's dispersion, relaxed 32 placings, and has a work of separation of 0.50 J/m² for this one", "SnO₂ ends, before relaxing and in one cell of its face, in O₂, Sn₂ at 0.8 Å, O₂ at 1.6 Å, O₂ at 2.7 Å", "MoS₂ ends, before relaxing and in one cell of its face, in S, Mo at 1.6 Å"], "other_endings": [], "bonding": "shortest distance across 2.86 Å (S–O, the film's atom first); contacts within 1.17 times their covalent radii and 0.7 Å of both atoms' shortest: none", "structure": {"cell_A": [[0.0, 5.732, 0.0], [-9.504, 0.0, 0.0], [0.0, 0.0, 56.0]], "symbols": "O O Sn Sn O O O O Sn Sn O O O O Sn Sn O O O O Sn Sn O O O O Sn Sn O O O O Sn Sn O O O O Sn Sn O O O O Sn Sn O O O O Sn Sn O O O O Sn Sn O O O O Sn Sn O O O O Sn Sn O O O O Sn Sn O O O O Sn Sn O O S Mo S S Mo S S Mo S S Mo S S Mo S S Mo S S Mo S S Mo S S Mo S S Mo S S Mo S S Mo S S Mo S S Mo S S Mo S S Mo S S Mo S S Mo S S Mo S S Mo S S Mo S S Mo S S Mo S S Mo S", "substrate_atoms": 84, "positions_from_the_learned_potential_A": [[-3.26, 3.85, 7.24], [-3.88, 0.99, 7.24], [-4.57, 5.09, 8.11], [-2.56, 2.23, 8.11], [-1.47, 0.51, 8.81], [-0.91, 3.38, 8.81], [-3.3, 2.03, 9.99], [-3.83, 4.89, 9.99], [-4.78, 3.22, 10.72], [-2.34, 0.36, 10.72], [-1.45, 4.43, 11.54], [-0.93, 1.57, 11.54], [-3.3, 0.23, 12.56], [-3.83, 3.1, 12.56], [-4.75, 1.44, 13.38], [-2.38, 4.3, 13.38], [-1.45, 2.64, 14.19], [-0.92, 5.51, 14.19], [-3.3, 4.17, 15.22], [-3.83, 1.31, 15.22], [-4.75, 5.38, 16.03], [-2.38, 2.51, 16.03], [-1.45, 0.85, 16.85], [-0.92, 3.71, 16.85], [-3.3, 2.38, 17.88], [-3.83, 5.25, 17.88], [-4.75, 3.58, 18.69], [-2.38, 0.72, 18.69], [-1.45, 4.79, 19.5], [-0.92, 1.92, 19.5], [-3.3, 0.59, 20.54], [-3.84, 3.45, 20.54], [-4.73, 1.79, 21.34], [-2.41, 4.66, 21.34], [-1.45, 2.99, 22.08], [-0.93, 0.13, 22.08], [-3.28, 4.5, 23.27], [-3.84, 1.64, 23.26], [-4.91, 5.65, 23.96], [-2.2, 2.77, 23.95], [-1.47, 1.15, 24.84], [-0.9, 4.02, 24.84], [-8.01, 3.85, 7.24], [-8.63, 0.99, 7.24], [-9.32, 5.09, 8.11], [-7.31, 2.23, 8.11], [-6.22, 0.51, 8.81], [-5.66, 3.38, 8.81], [-8.05, 2.03, 9.99], [-8.58, 4.89, 9.99], [-0.03, 3.22, 10.72], [-7.1, 0.36, 10.72], [-6.2, 4.43, 11.54], [-5.68, 1.57, 11.54], [-8.05, 0.23, 12.56], [-8.58, 3.1, 12.56], [0.0, 1.44, 13.38], [-7.13, 4.3, 13.38], [-6.2, 2.64, 14.19], [-5.68, 5.51, 14.19], [-8.05, 4.17, 15.22], [-8.58, 1.31, 15.22], [0.0, 5.38, 16.03], [-7.13, 2.51, 16.03], [-6.2, 0.85, 16.85], [-5.68, 3.71, 16.85], [-8.05, 2.38, 17.88], [-8.58, 5.25, 17.88], [0.0, 3.58, 18.69], [-7.13, 0.72, 18.69], [-6.2, 4.79, 19.5], [-5.68, 1.92, 19.5], [-8.04, 0.59, 20.54], [-8.58, 3.45, 20.54], [-9.47, 1.79, 21.34], [-7.15, 4.66, 21.34], [-6.2, 2.99, 22.09], [-5.68, 0.13, 22.1], [-8.04, 4.5, 23.26], [-8.6, 1.63, 23.26], [-0.18, 5.63, 23.94], [-6.97, 2.78, 23.95], [-6.21, 1.18, 24.84], [-5.68, 4.05, 24.84], [-8.47, 2.78, 48.76], [-8.47, 4.68, 47.22], [-8.47, 2.78, 45.69], [-6.88, 1.79, 42.66], [-6.88, 3.69, 41.12], [-6.88, 1.79, 39.58], [-6.88, 3.7, 36.49], [-8.46, 2.73, 34.95], [-6.88, 3.7, 33.41], [-8.46, 2.72, 30.4], [-8.45, 4.62, 28.87], [-8.44, 2.72, 27.31], [-2.13, 2.78, 48.76], [-2.13, 4.68, 47.22], [-2.13, 2.78, 45.69], [-0.54, 1.79, 42.66], [-0.54, 3.69, 41.12], [-0.54, 1.79, 39.58], [-0.54, 3.7, 36.49], [-2.13, 2.73, 34.95], [-0.54, 3.7, 33.41], [-2.12, 2.73, 30.39], [-2.12, 4.63, 28.85], [-2.14, 2.73, 27.33], [-0.55, 5.65, 48.76], [-0.55, 1.82, 47.22], [-0.55, 5.65, 45.69], [-8.46, 4.65, 42.66], [-8.46, 0.82, 41.12], [-8.46, 4.65, 39.58], [-8.46, 0.83, 36.49], [-0.54, 5.6, 34.95], [-8.46, 0.83, 33.41], [-0.54, 5.6, 30.39], [-0.53, 1.76, 28.85], [-0.52, 5.6, 27.33], [-5.3, 2.78, 48.76], [-5.3, 4.68, 47.22], [-5.3, 2.78, 45.69], [-3.71, 1.79, 42.66], [-3.71, 3.69, 41.12], [-3.71, 1.79, 39.58], [-3.71, 3.7, 36.49], [-5.29, 2.73, 34.95], [-3.71, 3.7, 33.41], [-5.29, 2.72, 30.41], [-5.29, 4.62, 28.87], [-5.29, 2.72, 27.34], [-3.71, 5.65, 48.76], [-3.71, 1.82, 47.22], [-3.71, 5.65, 45.69], [-2.13, 4.65, 42.66], [-2.13, 0.82, 41.12], [-2.13, 4.65, 39.58], [-2.13, 0.83, 36.49], [-3.71, 5.6, 34.95], [-2.13, 0.83, 33.41], [-3.7, 5.59, 30.39], [-3.71, 1.76, 28.87], [-3.72, 5.59, 27.31], [-6.88, 5.65, 48.76], [-6.88, 1.82, 47.22], [-6.88, 5.65, 45.69], [-5.29, 4.65, 42.66], [-5.29, 0.82, 41.12], [-5.29, 4.65, 39.58], [-5.29, 0.83, 36.49], [-6.88, 5.6, 34.95], [-5.29, 0.83, 33.41], [-6.87, 5.59, 30.41], [-6.87, 1.75, 28.87], [-6.87, 5.58, 27.34]], "relaxed_positions_A": [[-3.26, 3.85, 7.24], [-3.88, 0.99, 7.24], [-4.57, 5.09, 8.11], [-2.56, 2.23, 8.11], [-1.47, 0.51, 8.81], [-0.91, 3.38, 8.81], [-3.3, 2.03, 9.99], [-3.83, 4.89, 9.99], [-4.78, 3.22, 10.72], [-2.34, 0.36, 10.72], [-1.45, 4.43, 11.54], [-0.93, 1.57, 11.54], [-3.3, 0.23, 12.56], [-3.83, 3.1, 12.56], [-4.75, 1.44, 13.38], [-2.38, 4.3, 13.38], [-1.45, 2.64, 14.19], [-0.92, 5.51, 14.19], [-3.3, 4.17, 15.22], [-3.83, 1.31, 15.22], [-4.75, 5.38, 16.03], [-2.38, 2.51, 16.03], [-1.45, 0.85, 16.85], [-0.92, 3.71, 16.85], [-3.3, 2.38, 17.88], [-3.83, 5.25, 17.88], [-4.75, 3.58, 18.69], [-2.38, 0.72, 18.69], [-1.45, 4.79, 19.5], [-0.92, 1.92, 19.5], [-3.3, 0.59, 20.54], [-3.83, 3.46, 20.54], [-4.73, 1.8, 21.35], [-2.4, 4.66, 21.35], [-1.46, 2.99, 22.09], [-0.92, 0.12, 22.08], [-3.28, 4.51, 23.26], [-3.84, 1.65, 23.26], [-4.9, 5.67, 23.96], [-2.21, 2.79, 23.96], [-1.5, 1.15, 24.81], [-0.87, 4.02, 24.81], [-8.01, 3.85, 7.24], [-8.63, 0.99, 7.24], [-9.32, 5.09, 8.11], [-7.31, 2.23, 8.11], [-6.22, 0.51, 8.81], [-5.66, 3.38, 8.81], [-8.05, 2.03, 9.99], [-8.58, 4.89, 9.99], [-0.03, 3.22, 10.72], [-7.1, 0.36, 10.72], [-6.2, 4.43, 11.54], [-5.68, 1.57, 11.54], [-8.05, 0.23, 12.56], [-8.58, 3.1, 12.56], [0.0, 1.44, 13.38], [-7.13, 4.3, 13.38], [-6.2, 2.64, 14.19], [-5.68, 5.51, 14.19], [-8.05, 4.17, 15.22], [-8.58, 1.31, 15.22], [0.0, 5.38, 16.03], [-7.13, 2.51, 16.03], [-6.2, 0.85, 16.85], [-5.68, 3.71, 16.85], [-8.05, 2.38, 17.88], [-8.58, 5.25, 17.88], [0.0, 3.58, 18.69], [-7.13, 0.72, 18.69], [-6.2, 4.79, 19.5], [-5.68, 1.92, 19.5], [-8.05, 0.59, 20.54], [-8.58, 3.46, 20.54], [-9.48, 1.8, 21.35], [-7.15, 4.66, 21.35], [-6.21, 2.99, 22.09], [-5.67, 0.12, 22.09], [-8.04, 4.51, 23.25], [-8.6, 1.64, 23.26], [-0.17, 5.65, 23.95], [-6.98, 2.8, 23.96], [-6.22, 1.19, 24.81], [-5.66, 4.06, 24.81], [-8.46, 2.83, 48.77], [-8.46, 4.73, 47.23], [-8.46, 2.83, 45.69], [-6.87, 1.83, 42.66], [-6.87, 3.73, 41.12], [-6.87, 1.83, 39.58], [-6.87, 3.74, 36.49], [-8.46, 2.78, 34.95], [-6.87, 3.74, 33.41], [-8.47, 2.72, 30.35], [-8.45, 4.62, 28.83], [-8.43, 2.73, 27.27], [-2.12, 2.83, 48.77], [-2.12, 4.73, 47.23], [-2.12, 2.83, 45.69], [-0.54, 1.83, 42.66], [-0.54, 3.73, 41.12], [-0.54, 1.83, 39.58], [-0.54, 3.74, 36.49], [-2.12, 2.78, 34.95], [-0.54, 3.74, 33.41], [-2.12, 2.74, 30.34], [-2.12, 4.63, 28.79], [-2.14, 2.74, 27.28], [-0.54, 5.69, 48.77], [-0.54, 1.86, 47.23], [-0.54, 5.69, 45.69], [-8.46, 4.7, 42.66], [-8.46, 0.86, 41.12], [-8.46, 4.7, 39.58], [-8.46, 0.87, 36.49], [-0.54, 5.64, 34.95], [-8.46, 0.88, 33.41], [-0.54, 5.6, 30.34], [-0.53, 1.77, 28.8], [-0.51, 5.6, 27.29], [-5.29, 2.83, 48.77], [-5.29, 4.73, 47.23], [-5.29, 2.83, 45.69], [-3.7, 1.83, 42.66], [-3.7, 3.73, 41.12], [-3.7, 1.83, 39.58], [-3.7, 3.74, 36.49], [-5.29, 2.78, 34.95], [-3.7, 3.74, 33.41], [-5.28, 2.72, 30.37], [-5.29, 4.62, 28.83], [-5.29, 2.72, 27.31], [-3.71, 5.69, 48.77], [-3.71, 1.86, 47.23], [-3.71, 5.69, 45.69], [-2.12, 4.7, 42.66], [-2.12, 0.86, 41.12], [-2.12, 4.7, 39.58], [-2.12, 0.87, 36.49], [-3.7, 5.64, 34.95], [-2.12, 0.88, 33.41], [-3.7, 5.59, 30.34], [-3.71, 1.76, 28.82], [-3.73, 5.59, 27.26], [-6.88, 5.69, 48.77], [-6.88, 1.86, 47.23], [-6.87, 5.69, 45.69], [-5.29, 4.7, 42.66], [-5.29, 0.86, 41.12], [-5.29, 4.7, 39.58], [-5.29, 0.87, 36.49], [-6.87, 5.64, 34.95], [-5.29, 0.88, 33.41], [-6.87, 5.58, 30.37], [-6.87, 1.75, 28.84], [-6.88, 5.58, 27.31]], "largest_force_eV_per_A": 0.034}, "run_times": ["structure search with the learned potential PET-MAD and D3 (156 atoms): 323 s on 16 vCPUs (Intel Xeon).", "r²SCAN+rVV10 potentials and edges of a bulk crystal in our DFT code, 2 runs (3 to 6 atoms): 6 to 9 s each on 16 vCPUs (AMD EPYC, Intel Xeon).", "HSE06 band edges of a bulk crystal in our DFT code, 2 runs (3 to 6 atoms): 5 to 17 s each on 16 vCPUs (AMD EPYC).", "r²SCAN+rVV10 relaxation of a slab in our DFT code, 3 runs (72 to 156 atoms): 49 to 357 s each on 16 vCPUs (AMD EPYC).", "r²SCAN+rVV10 single point of a slab in our DFT code, 3 runs (72 to 156 atoms): 30 to 121 s each on 16 vCPUs (AMD EPYC)."]}